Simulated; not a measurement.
{"material": "R-3c LaAlO₃(01-12) on R-3m Bi₂Te₃(0001)", "family": "junctions of semiconductors and insulators", "design": {"substrate": "Bi2Te3", "film": "LaAlO3", "fit": 1}, "method": "One abrupt interface between two stoichiometric slabs in vacuum, at 0 K, with the film strained to the substrate. Indices are on the axes of each space group's standard setting. Each crystal was relaxed beforehand in r²SCAN+rVV10 in VASP. The learned potential PET-MAD ranked its faces and endings, and with D3 chose the arrangement, and but for magnetic metals and some other magnets set the film's thinning and inner displacements and each slab's far face, which DFT holds as they are. r²SCAN+rVV10 in our DFT code (PAW, 480 eV, dipole correction) relaxed up to 6 Å on each side of the interface, and the same atoms of each slab alone, for up to three pairs of endings. The values are those of the pair with the highest work of separation less the cost of its two cuts, which is the potential's less what the bare slabs gain in DFT. Band edges are those of the unstrained bulk crystals in HSE06, plus any spin–orbit shift, lined up by the atoms' potentials in each slab's middle, and followed to the interface along any field there. The spin–orbit shifts of Bi₂Te₃ are HSE06's own, on that build. They're how far the whole zone's edges move, against the mean potential, when the coupling is turned on. The spin–orbit shifts of LaAlO₃ are from r²SCAN in VASP. For LaAlO₃, VASP's first run ended with a residual of over 0.02 in its density, so the shifts are a second's, which left the kinetic energy's density unmixed.", "check_against_measurements": {"summary": "The valence offsets were compared with published measurements on 103 pairs, whatever face was measured, and the conduction offsets on 40, many of them derived from measured gaps. They were 0.91 and 0.93 eV off (root mean square). Half of the valence offsets were within 0.38 eV, but 19 missed by over 1 eV, and the worst by 3.9 eV. Sorted afterwards, those with a face that is said to be made neutral by a partly filled plane, or with a warning of a field, did no better than predicting no change, and those with a gap of over 6 eV were about 1.2 eV off. The work and the dipole are unchecked. About a fifth of the library was added after this comparison: most of its magnets, ordered alloys and semimetals, every crystal of over 24 atoms, and those with Pr, Nd or a noble gas.", "properties": {"valence offset": {"bar": "missed, with a mean error in a change of 0.92 eV, against a bar of 0.35 and 1.76 for predicting no change", "least_change_taken_as_resolved": "0.95 eV"}, "conduction offset": {"bar": "missed, with a mean error in a change of 0.70 eV, against a bar of 0.35 and 1.42 for predicting no change", "least_change_taken_as_resolved": "0.95 eV"}}}, "known_limit": "Our DFT code often warns that a k-mesh, which is shifted off Γ, lacks the crystal's symmetry. For 107 bulk crystals with that warning, the HSE06 gaps were within 0.1 eV of VASP's. Its effect on the slabs is untested.", "warnings": ["Nothing tests how far the two crystals would react in time, or whether this interface could be grown. Other faces, endings or oxygen contents can give very different values."], "caution": "Some of these results are doubtful; see the notes after them.", "substrate": {"formula": "Bi2Te3", "space_group": "R-3m", "lattice_lengths_A": [4.393, 4.393, 31.582], "face": "(0001)", "cells_in_the_ending": 1, "outer_planes_before_relaxing": "Te, Bi at 1.7 Å", "on_the_relaxed_bare_face": "each element's outermost atom lies at a depth of 0.0 Å for Te and 1.7 Å for Bi", "hse06_gap_eV": 0.08, "r2scan_rvv10_gap_without_spin_orbit_coupling_eV": 0.72, "spin_orbit_coupling_included": true, "bare_ionisation_energy_eV": 5.29, "bare_electron_affinity_eV": 5.21}, "film": {"formula": "LaAlO3", "space_group": "R-3c", "lattice_lengths_A": [5.35, 5.35, 13.066], "face": "(01-12)", "cells_in_the_ending": 1, "outer_planes_before_relaxing": "LaO, Al₂O₄ at 1.9 Å (the cut goes through a plane of La₂O₂, and leaves it partly filled, with LaO)", "on_the_relaxed_bare_face": "each element's outermost atom lies at a depth of 0.0 Å for O, 0.3 Å for La and 1.8 Å for Al", "note": "The lattice lengths are the unstrained crystal's, and the bare levels the strained film's.", "hse06_gap_eV": 5.29, "r2scan_rvv10_gap_without_spin_orbit_coupling_eV": 4.34, "spin_orbit_coupling_included": true, "bare_ionisation_energy_eV": 5.25, "bare_electron_affinity_eV": -0.04}, "fit": "3 cells of LaAlO₃(01-12) on 5 of Bi₂Te₃(0001), with [2-201] along [10-10], in 83.6 Å² and 225 atoms; the film is strained by +0.7% and −3.1% in the plane and +1.1% along its normal", "values": {"valence_offset_eV": null, "conduction_offset_eV": null, "work_of_separation_J_per_m2": null, "shortest_distance_across_A": 2.05, "interface_dipole_eV": null, "alignment": null}, "standard_errors": {}, "definitions": {"valence_offset_eV": "The film's valence edge less the substrate's.", "conduction_offset_eV": "The film's conduction edge less the substrate's.", "work_of_separation_J_per_m2": "The energy to part the interface into two relaxed slabs, with the film still strained.", "shortest_distance_across_A": "The shortest distance between an atom of the substrate and one of the film.", "interface_dipole_eV": "How far joining raises the film's levels against the substrate's, from where a common vacuum level puts them."}, "search": ["Bi₂Te₃ ends, before relaxing and in one cell of its face, in Te, Bi at 1.7 Å", "LaAlO₃ ends, before relaxing and in one cell of its face, in LaO, Al₂O₄ at 1.9 Å (the cut goes through a plane of La₂O₂, and leaves it partly filled, with LaO)"], "other_endings": [], "bonding": "shortest distance across 2.05 Å (O–Te, the film's atom first); contacts within 1.17 times their covalent radii and 0.7 Å of both atoms' shortest: O–Te 1.2 per nm² at 2.05 Å, La–Te 6.0 per nm² at 3.36–4.02 Å", "structure": {"cell_A": [[0.0, 7.609, 0.0], [-10.983, -3.805, 0.0], [0.0, 0.0, 64.0]], "symbols": "Te Bi Te Bi Te Te Bi Te Bi Te Te Bi Te Bi Te Te Bi Te Bi Te Te Bi Te Bi Te Te Bi Te Bi Te Te Bi Te Bi Te Te Bi Te Bi Te Te Bi Te Bi Te Te Bi Te Bi Te Te Bi Te Bi Te Te Bi Te Bi Te Te Bi Te Bi Te Te Bi Te Bi Te Te Bi Te Bi Te La O O O Al Al O O La La O O O O Al Al O O La La O O O O Al Al O O La La O O O O Al Al O O La La O O O O Al Al O O La O La O O O Al Al O O La La O O O O Al Al O O La La O O O O Al Al O O La La O O O O Al Al O O La La O O O O Al Al O O La O La O O O Al Al O O La La O O O O Al Al O O La La O O O O Al Al O O La La O O O O Al Al O O La La O O O O Al Al O O La O", "substrate_atoms": 75, "positions_from_the_learned_potential_A": [[-8.78, 0.0, 6.88], [-6.58, 1.27, 8.58], [-8.78, 2.54, 10.65], [-8.79, 0.0, 12.68], [-6.59, 1.27, 14.4], [-8.79, 2.54, 17.42], [-6.59, 3.8, 19.13], [-6.59, 1.27, 21.17], [-8.79, 2.54, 23.21], [-6.59, 3.8, 24.93], [-6.59, 1.27, 27.94], [-8.79, 2.54, 29.66], [-8.71, 0.02, 31.72], [-6.61, 1.29, 33.71], [-8.89, 2.53, 35.38], [-4.39, 0.0, 6.88], [-2.19, 1.27, 8.58], [-4.39, 2.54, 10.65], [-4.39, 0.0, 12.68], [-2.2, 1.27, 14.4], [-4.39, 2.54, 17.42], [-2.2, 3.8, 19.13], [-2.2, 1.27, 21.17], [-4.39, 2.54, 23.21], [-2.2, 3.8, 24.93], [-2.2, 1.27, 27.94], [-4.39, 2.54, 29.66], [-4.37, 0.01, 31.79], [-2.06, 1.42, 33.79], [-4.31, 2.6, 35.5], [-6.58, 3.81, 6.88], [-4.39, 5.08, 8.58], [-6.59, -1.26, 10.65], [-6.59, 3.8, 12.68], [-4.39, 5.07, 14.4], [-6.59, -1.27, 17.42], [-4.39, -0.0, 19.13], [-4.39, 5.07, 21.17], [-6.59, -1.27, 23.21], [-4.39, -0.0, 24.93], [-4.39, 5.07, 27.94], [-6.59, -1.27, 29.66], [-6.56, 3.77, 31.72], [-4.47, 5.14, 33.73], [-6.72, -1.28, 35.51], [-10.98, -3.8, 6.88], [-8.78, -2.53, 8.58], [-10.98, -1.26, 10.65], [-10.98, -3.8, 12.68], [-8.79, -2.54, 14.4], [-10.98, -1.27, 17.42], [-8.79, -0.0, 19.13], [-8.79, -2.54, 21.17], [-10.98, -1.27, 23.21], [-8.79, -0.0, 24.93], [-8.79, -2.54, 27.94], [-0.0, 2.54, 29.66], [-0.02, 7.55, 31.73], [-9.01, -2.47, 33.77], [-0.01, 2.6, 35.84], [-2.19, 3.81, 6.88], [-10.98, 1.27, 8.58], [-2.19, 6.34, 10.65], [-2.2, 3.8, 12.68], [-0.0, 5.07, 14.4], [-2.2, 6.34, 17.42], [-0.0, 7.61, 19.13], [-0.0, 5.07, 21.17], [-2.2, 6.34, 23.21], [-0.0, 7.61, 24.93], [-10.98, 1.27, 27.94], [-2.2, 6.34, 29.66], [-2.28, 3.81, 31.72], [-0.0, 5.04, 33.71], [-2.15, 6.4, 35.32], [-2.13, 4.95, 56.85], [-3.59, -1.14, 57.12], [-9.36, 2.99, 55.35], [-0.2, 4.85, 55.26], [-3.85, -0.86, 55.31], [-0.13, 6.67, 54.98], [-1.94, 6.63, 55.08], [-0.13, 0.94, 55.07], [-1.96, 0.97, 53.33], [-1.97, 4.8, 53.23], [-0.03, 6.6, 53.2], [-0.26, 2.97, 53.31], [-1.98, 6.8, 51.46], [-0.06, 0.98, 51.44], [-0.15, 6.69, 51.35], [-3.81, -0.92, 51.35], [-9.3, 2.79, 51.24], [-0.25, 4.79, 51.26], [-1.98, 4.78, 49.43], [-1.99, 0.99, 49.45], [-3.72, -1.01, 49.44], [-0.25, 6.78, 49.44], [-9.31, 2.98, 47.63], [-0.06, 4.78, 47.62], [-3.82, -0.92, 47.53], [-0.16, 6.68, 47.53], [-1.99, 6.58, 47.42], [-0.25, 0.98, 47.44], [-1.99, 0.97, 45.61], [-1.99, 4.79, 45.62], [-0.07, 6.59, 45.62], [-0.26, 2.97, 45.62], [-2.0, 6.78, 43.81], [-0.07, 0.97, 43.79], [-0.16, 6.68, 43.72], [-3.83, -0.93, 43.7], [-9.32, 2.76, 43.6], [-0.26, 4.77, 43.64], [-1.99, 4.76, 41.82], [-1.99, 0.99, 41.73], [-3.73, -1.0, 41.79], [-0.26, 6.77, 41.85], [-9.34, 2.92, 39.98], [-0.19, 4.82, 39.96], [-0.16, 2.85, 39.69], [-0.18, 6.7, 40.06], [-1.96, 6.59, 39.8], [-0.12, 0.92, 39.75], [-9.06, -3.04, 38.14], [-7.56, 3.02, 38.0], [-9.45, -2.66, 56.85], [-10.91, -1.14, 57.12], [-5.7, -0.81, 55.35], [-7.52, 4.85, 55.26], [-0.18, 2.94, 55.31], [-7.45, -0.93, 54.98], [-9.27, -0.98, 55.08], [-7.46, 0.94, 55.07], [-9.28, 0.97, 53.33], [-9.3, -2.81, 53.23], [-7.36, -1.01, 53.2], [-7.58, 2.97, 53.31], [-9.31, -0.81, 51.46], [-7.38, 0.98, 51.44], [-7.47, -0.92, 51.35], [-0.15, 2.89, 51.35], [-5.64, -1.02, 51.24], [-7.57, 4.79, 51.26], [-9.3, -2.83, 49.43], [-9.31, 0.99, 49.45], [-0.06, 2.79, 49.44], [-7.58, -0.83, 49.44], [-5.65, -0.82, 47.63], [-7.39, 4.78, 47.62], [-0.16, 2.88, 47.53], [-7.48, -0.92, 47.53], [-9.31, -1.03, 47.42], [-7.58, 0.98, 47.44], [-9.31, 0.97, 45.61], [-9.32, -2.82, 45.62], [-7.39, -1.02, 45.62], [-7.58, 2.97, 45.62], [-9.32, -0.83, 43.81], [-7.39, 0.97, 43.79], [-7.5, -0.94, 43.73], [-0.16, 2.87, 43.69], [-5.66, -1.04, 43.6], [-7.58, 4.77, 43.65], [-9.33, -2.85, 41.8], [-9.35, 0.98, 41.71], [-0.06, 2.79, 41.74], [-7.64, -0.86, 41.86], [-5.71, -0.87, 40.03], [-7.49, 4.81, 40.03], [-7.43, 2.79, 39.8], [-7.53, -0.92, 40.08], [-9.27, -1.04, 39.64], [-7.45, 0.9, 39.86], [-5.53, 0.82, 38.18], [-3.99, -0.81, 38.03], [-5.79, 1.14, 56.85], [-7.25, 2.67, 57.12], [-2.04, 2.99, 55.35], [-3.86, 1.04, 55.26], [-7.51, 2.94, 55.31], [-3.79, 2.87, 54.98], [-5.61, 2.82, 55.08], [-3.8, 4.75, 55.07], [-5.62, 4.77, 53.33], [-5.64, 0.99, 53.23], [-3.69, 2.79, 53.2], [-3.92, -0.83, 53.31], [-5.64, 2.99, 51.46], [-3.72, 4.79, 51.44], [-3.81, 2.89, 51.35], [-7.47, 2.89, 51.35], [-1.98, 2.79, 51.24], [-3.91, 0.99, 51.26], [-5.64, 0.97, 49.43], [-5.65, 4.8, 49.45], [-7.38, 2.79, 49.44], [-3.91, 2.97, 49.44], [-1.99, 2.98, 47.63], [-3.72, 0.98, 47.62], [-7.48, 2.88, 47.53], [-3.82, 2.88, 47.53], [-5.65, 2.78, 47.42], [-3.91, 4.78, 47.44], [-5.65, 4.77, 45.61], [-5.65, 0.98, 45.62], [-3.73, 2.79, 45.62], [-3.92, -0.84, 45.62], [-5.66, 2.98, 43.81], [-3.73, 4.77, 43.79], [-3.82, 2.87, 43.73], [-7.49, 2.87, 43.69], [-1.98, 2.77, 43.61], [-3.91, 0.97, 43.67], [-5.67, 0.96, 41.84], [-5.68, 4.78, 41.73], [-7.38, 2.79, 41.77], [-3.91, 2.94, 41.89], [-2.04, 2.93, 39.96], [-3.83, 0.99, 40.04], [-3.83, -0.93, 39.85], [-3.84, 2.86, 40.11], [-5.58, 2.74, 39.78], [-3.82, 4.72, 39.9], [-2.14, 4.83, 38.23], [-0.5, 3.17, 37.86]], "relaxed_positions_A": [[-8.78, 0.0, 6.88], [-6.58, 1.27, 8.58], [-8.78, 2.54, 10.65], [-8.79, 0.0, 12.68], [-6.59, 1.27, 14.4], [-8.79, 2.54, 17.42], [-6.59, 3.8, 19.13], [-6.59, 1.27, 21.17], [-8.79, 2.54, 23.21], [-6.59, 3.8, 24.93], [-6.59, 1.27, 27.94], [-8.79, 2.54, 29.66], [-8.73, -0.02, 31.7], [-6.6, 1.28, 33.71], [-8.88, 2.49, 35.41], [-4.39, 0.0, 6.88], [-2.19, 1.27, 8.58], [-4.39, 2.54, 10.65], [-4.39, 0.0, 12.68], [-2.2, 1.27, 14.4], [-4.39, 2.54, 17.42], [-2.2, 3.8, 19.13], [-2.2, 1.27, 21.17], [-4.39, 2.54, 23.21], [-2.2, 3.8, 24.93], [-2.2, 1.27, 27.94], [-4.39, 2.54, 29.66], [-4.41, 0.0, 31.74], [-1.97, 1.4, 33.74], [-4.29, 2.58, 35.45], [-6.58, 3.81, 6.88], [-4.39, 5.08, 8.58], [-6.59, -1.26, 10.65], [-6.59, 3.8, 12.68], [-4.39, 5.07, 14.4], [-6.59, -1.27, 17.42], [-4.39, 0.0, 19.13], [-4.39, 5.07, 21.17], [-6.59, -1.27, 23.21], [-4.39, 0.0, 24.93], [-4.39, 5.07, 27.94], [-6.59, -1.27, 29.66], [-6.57, 3.77, 31.7], [-4.46, 5.12, 33.7], [-6.7, -1.29, 35.47], [-10.98, -3.8, 6.88], [-8.78, -2.53, 8.58], [-10.98, -1.26, 10.65], [-10.98, -3.8, 12.68], [-8.79, -2.54, 14.4], [-10.98, -1.27, 17.42], [-8.79, 0.0, 19.13], [-8.79, -2.54, 21.17], [-10.98, -1.27, 23.21], [-8.79, 0.0, 24.93], [-8.79, -2.54, 27.94], [0.0, 2.54, 29.66], [-0.0, 7.55, 31.69], [-9.05, -2.49, 33.75], [-0.09, 2.64, 35.93], [-2.19, 3.81, 6.88], [-10.98, 1.27, 8.58], [-2.19, 6.34, 10.65], [-2.2, 3.8, 12.68], [0.0, 5.07, 14.4], [-2.2, 6.34, 17.42], [0.0, 7.61, 19.13], [0.0, 5.07, 21.17], [-2.2, 6.34, 23.21], [0.0, 7.61, 24.93], [-10.98, 1.27, 27.94], [-2.2, 6.34, 29.66], [-2.25, 3.81, 31.68], [0.03, 4.99, 33.74], [-2.13, 6.4, 35.29], [-2.12, 4.95, 56.9], [-3.58, -1.13, 57.17], [-9.36, 3.0, 55.4], [-0.19, 4.85, 55.31], [-3.84, -0.85, 55.36], [-0.12, 6.68, 55.02], [-1.94, 6.63, 55.13], [-0.13, 0.95, 55.11], [-1.96, 0.97, 53.38], [-1.97, 4.8, 53.28], [-0.03, 6.6, 53.24], [-0.26, 2.98, 53.35], [-1.98, 6.8, 51.5], [-0.05, 0.99, 51.49], [-0.15, 6.7, 51.4], [-3.81, -0.91, 51.4], [-9.3, 2.79, 51.29], [-0.24, 4.8, 51.31], [-1.98, 4.78, 49.48], [-1.98, 1.0, 49.49], [-3.72, -1.01, 49.49], [-0.25, 6.78, 49.49], [-9.31, 2.99, 47.68], [-0.06, 4.79, 47.66], [-3.82, -0.92, 47.58], [-0.16, 6.69, 47.57], [-1.99, 6.59, 47.47], [-0.25, 0.98, 47.49], [-1.99, 0.97, 45.66], [-1.99, 4.79, 45.67], [-0.06, 6.6, 45.66], [-0.26, 2.97, 45.66], [-1.99, 6.79, 43.86], [-0.07, 0.97, 43.84], [-0.16, 6.68, 43.77], [-3.82, -0.93, 43.75], [-9.31, 2.77, 43.62], [-0.25, 4.78, 43.66], [-1.99, 4.76, 41.87], [-1.99, 0.99, 41.78], [-3.72, -1.0, 41.82], [-0.27, 6.77, 41.89], [-9.33, 2.92, 40.02], [-0.2, 4.82, 39.97], [-0.15, 2.86, 39.74], [-0.17, 6.7, 40.09], [-1.96, 6.6, 39.83], [-0.11, 0.92, 39.75], [-9.08, -3.03, 38.21], [-7.57, 3.03, 38.02], [-9.45, -2.66, 56.9], [-10.91, -1.13, 57.17], [-5.7, -0.81, 55.4], [-7.51, 4.85, 55.31], [-0.18, 2.95, 55.36], [-7.45, -0.93, 55.02], [-9.26, -0.97, 55.13], [-7.45, 0.95, 55.11], [-9.28, 0.97, 53.38], [-9.29, -2.81, 53.28], [-7.35, -1.01, 53.24], [-7.58, 2.98, 53.35], [-9.3, -0.81, 51.5], [-7.38, 0.99, 51.49], [-7.47, -0.91, 51.4], [-0.15, 2.89, 51.4], [-5.64, -1.01, 51.29], [-7.57, 4.8, 51.31], [-9.3, -2.83, 49.48], [-9.31, 1.0, 49.49], [-0.06, 2.8, 49.49], [-7.57, -0.83, 49.49], [-5.65, -0.82, 47.68], [-7.38, 4.79, 47.66], [-0.16, 2.88, 47.58], [-7.48, -0.92, 47.57], [-9.31, -1.02, 47.47], [-7.57, 0.98, 47.49], [-9.31, 0.97, 45.66], [-9.31, -2.82, 45.67], [-7.38, -1.01, 45.66], [-7.58, 2.97, 45.66], [-9.32, -0.82, 43.86], [-7.39, 0.97, 43.84], [-7.49, -0.93, 43.77], [-0.15, 2.88, 43.74], [-5.66, -1.04, 43.62], [-7.59, 4.77, 43.67], [-9.32, -2.85, 41.85], [-9.34, 0.99, 41.75], [-0.05, 2.8, 41.76], [-7.65, -0.85, 41.9], [-5.7, -0.87, 40.07], [-7.49, 4.81, 40.05], [-7.43, 2.8, 39.83], [-7.52, -0.92, 40.12], [-9.27, -1.03, 39.66], [-7.44, 0.9, 39.87], [-5.54, 0.82, 38.23], [-3.98, -0.82, 38.07], [-5.79, 1.15, 56.9], [-7.24, 2.67, 57.17], [-2.04, 3.0, 55.4], [-3.85, 1.05, 55.31], [-7.5, 2.95, 55.36], [-3.78, 2.87, 55.02], [-5.6, 2.83, 55.13], [-3.79, 4.75, 55.11], [-5.62, 4.78, 53.38], [-5.63, 1.0, 53.28], [-3.69, 2.8, 53.24], [-3.92, -0.83, 53.35], [-5.64, 3.0, 51.5], [-3.71, 4.79, 51.49], [-3.81, 2.89, 51.4], [-7.47, 2.89, 51.4], [-1.98, 2.79, 51.29], [-3.9, 0.99, 51.31], [-5.64, 0.98, 49.48], [-5.64, 4.8, 49.49], [-7.38, 2.8, 49.49], [-3.91, 2.98, 49.49], [-1.99, 2.99, 47.68], [-3.72, 0.98, 47.66], [-7.48, 2.88, 47.58], [-3.82, 2.88, 47.57], [-5.65, 2.78, 47.47], [-3.91, 4.79, 47.49], [-5.65, 4.78, 45.66], [-5.65, 0.99, 45.67], [-3.72, 2.79, 45.66], [-3.92, -0.83, 45.66], [-5.66, 2.98, 43.86], [-3.73, 4.78, 43.84], [-3.82, 2.87, 43.78], [-7.49, 2.88, 43.74], [-1.98, 2.77, 43.63], [-3.91, 0.97, 43.69], [-5.67, 0.96, 41.89], [-5.67, 4.78, 41.78], [-7.37, 2.79, 41.8], [-3.91, 2.95, 41.92], [-2.04, 2.94, 39.95], [-3.83, 1.0, 40.07], [-3.84, -0.92, 39.89], [-3.83, 2.86, 40.14], [-5.58, 2.74, 39.79], [-3.82, 4.73, 39.93], [-2.17, 4.87, 38.27], [-0.46, 3.18, 37.88]], "largest_force_eV_per_A": 0.071}, "notes_on_the_results": {"warnings": ["Spin–orbit coupling may close or invert Bi₂Te₃'s gap, so its edges may be out by a few tenths of an eV.", "LaAlO₃'s bare levels, and so the dipole, are those of its partly filled plane, and may be far from a real surface's. So may the line-up, where the crystals hardly bond.", "The comparison with measurements had no search of the whole zone, and took every spin–orbit shift from r²SCAN, so it doesn't test how the edges of Bi₂Te₃ and LaAlO₃ are found here."], "why_null": "Values of valence_offset_eV, conduction_offset_eV, work_of_separation_J_per_m2, interface_dipole_eV and alignment that aren't known to be sound are left out."}, "run_times": ["structure search with the learned potential PET-MAD and D3 (225 atoms): 700 s on 16 vCPUs (AMD EPYC).", "r²SCAN+rVV10 potentials and edges of a bulk crystal in our DFT code, 2 runs (5 to 10 atoms): 7 to 9 s each on 16 vCPUs (AMD EPYC, Intel Xeon).", "HSE06 band edges of a bulk crystal in our DFT code, 2 runs (5 to 10 atoms): 6 to 10 s each on 16 vCPUs (AMD EPYC).", "r²SCAN+rVV10 relaxation of a slab in our DFT code, 3 runs (75 to 225 atoms): 43 to 1,413 s each on 16 vCPUs (AMD EPYC).", "r²SCAN+rVV10 single point of a slab in our DFT code, 3 runs (75 to 225 atoms): 92 to 727 s each on 16 vCPUs (AMD EPYC, Intel Xeon).", "HSE06 band edges of Bi₂Te₃, at listed points and over the zone, in our DFT code (5 atoms): 14 s on 16 vCPUs (AMD EPYC).", "HSE06 band edges of Bi₂Te₃ over the zone, without and with spin–orbit coupling, each started from r²SCAN, in our DFT code (5 atoms): 174 s on 16 vCPUs (Intel Xeon).", "HSE06 band edges of LaAlO₃, at listed points and over the zone, in our DFT code (10 atoms): 15 s on 16 vCPUs (AMD EPYC)."]}